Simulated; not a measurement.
{"material": "P-3m1 BaMg₂Sb₂(0001) on R-3m Bi₂Te₃(0001)", "family": "junctions of semiconductors and insulators", "design": {"substrate": "Bi2Te3", "film": "BaMg2Sb2", "fit": 1}, "method": "One abrupt interface between two stoichiometric slabs in vacuum, at 0 K, with the film strained to the substrate. Indices are on the axes of each space group's standard setting. Each crystal was relaxed beforehand in r²SCAN+rVV10 in VASP. The learned potential PET-MAD ranked its faces and endings, and with D3 chose the arrangement, and but for magnetic metals and some other magnets set the film's thinning and inner displacements and each slab's far face, which DFT holds as they are. r²SCAN+rVV10 in our DFT code (PAW, 480 eV, dipole correction) relaxed up to 6 Å on each side of the interface, and the same atoms of each slab alone, for up to three pairs of endings. The values are those of the pair with the highest work of separation less the cost of its two cuts, which is the potential's less what the bare slabs gain in DFT. Band edges are those of the unstrained bulk crystals in HSE06, plus any spin–orbit shift, lined up by the atoms' potentials in each slab's middle, and followed to the interface along any field there. The spin–orbit shifts of Bi₂Te₃ are HSE06's own, on that build. They're how far the whole zone's edges move, against the mean potential, when the coupling is turned on. The spin–orbit shifts of BaMg₂Sb₂ are from r²SCAN in VASP.", "check_against_measurements": {"summary": "The valence offsets were compared with published measurements on 103 pairs, whatever face was measured, and the conduction offsets on 40, many of them derived from measured gaps. They were 0.91 and 0.93 eV off (root mean square). Half of the valence offsets were within 0.38 eV, but 19 missed by over 1 eV, and the worst by 3.9 eV. Sorted afterwards, those with a face that is said to be made neutral by a partly filled plane, or with a warning of a field, did no better than predicting no change, and those with a gap of over 6 eV were about 1.2 eV off. The work and the dipole are unchecked. About a fifth of the library was added after this comparison: most of its magnets, ordered alloys and semimetals, every crystal of over 24 atoms, and those with Pr, Nd or a noble gas.", "properties": {"valence offset": {"bar": "missed, with a mean error in a change of 0.92 eV, against a bar of 0.35 and 1.76 for predicting no change", "least_change_taken_as_resolved": "0.95 eV"}, "conduction offset": {"bar": "missed, with a mean error in a change of 0.70 eV, against a bar of 0.35 and 1.42 for predicting no change", "least_change_taken_as_resolved": "0.95 eV"}}}, "known_limit": "Our DFT code often warns that a k-mesh, which is shifted off Γ, lacks the crystal's symmetry. For 107 bulk crystals with that warning, the HSE06 gaps were within 0.1 eV of VASP's. Its effect on the slabs is untested.", "warnings": ["Nothing tests how far the two crystals would react in time, or whether this interface could be grown. Other faces, endings or oxygen contents can give very different values."], "caution": "Some of these results are doubtful; see the notes after them.", "substrate": {"formula": "Bi2Te3", "space_group": "R-3m", "lattice_lengths_A": [4.393, 4.393, 31.582], "face": "(0001)", "cells_in_the_ending": 1, "outer_planes_before_relaxing": "Te, Bi at 1.7 Å", "on_the_relaxed_bare_face": "each element's outermost atom lies at a depth of 0.0 Å for Te and 1.7 Å for Bi", "hse06_gap_eV": 0.08, "r2scan_rvv10_gap_without_spin_orbit_coupling_eV": 0.72, "spin_orbit_coupling_included": true, "bare_ionisation_energy_eV": 5.3, "bare_electron_affinity_eV": 5.21}, "film": {"formula": "BaMg2Sb2", "space_group": "P-3m1", "lattice_lengths_A": [4.776, 4.776, 8.149], "face": "(0001)", "cells_in_the_ending": 1, "outer_planes_before_relaxing": "Mg, Sb at 0.9 Å", "on_the_relaxed_bare_face": "each element's outermost atom lies at a depth of 0.0 Å for Mg, 0.4 Å for Sb and 2.7 Å for Ba", "note": "The lattice lengths are the unstrained crystal's, and the bare levels the strained film's.", "hse06_gap_eV": 1.17, "r2scan_rvv10_gap_without_spin_orbit_coupling_eV": 1.16, "spin_orbit_coupling_included": true, "bare_ionisation_energy_eV": 4.52, "bare_electron_affinity_eV": 3.35}, "fit": "7 cells of BaMg₂Sb₂(0001) on 9 of Bi₂Te₃(0001), with [41-50] along [1-210], in 150.4 Å² and 240 atoms; the film is strained by +4.3% and +4.3% in the plane and −2.7% along its normal", "values": {"valence_offset_eV": null, "conduction_offset_eV": null, "work_of_separation_J_per_m2": 0.37, "shortest_distance_across_A": 2.92, "interface_dipole_eV": null, "alignment": null}, "standard_errors": {}, "definitions": {"valence_offset_eV": "The film's valence edge less the substrate's.", "conduction_offset_eV": "The film's conduction edge less the substrate's.", "work_of_separation_J_per_m2": "The energy to part the interface into two relaxed slabs, with the film still strained.", "shortest_distance_across_A": "The shortest distance between an atom of the substrate and one of the film.", "interface_dipole_eV": "How far joining raises the film's levels against the substrate's, from where a common vacuum level puts them."}, "search": ["the learned potential PET-MAD, with D3's dispersion, relaxed 32 placings, and has a work of separation of 0.43 J/m² for this one", "Bi₂Te₃ ends, before relaxing and in one cell of its face, in Te, Bi at 1.7 Å", "BaMg₂Sb₂ ends, before relaxing and in one cell of its face, in Mg, Sb at 0.9 Å"], "other_endings": [], "bonding": "shortest distance across 2.92 Å (Mg–Te, the film's atom first); contacts within 1.17 times their covalent radii and 0.7 Å of both atoms' shortest: Mg–Te 4.7 per nm² at 2.92–3.17 Å", "structure": {"cell_A": [[13.18, 0.0, 0.0], [-6.59, 11.414, 0.0], [0.0, 0.0, 67.2]], "symbols": "Te Bi Te Bi Te Te Bi Te Bi Te Te Bi Te Bi Te Te Bi Te Bi Te Te Bi Te Bi Te Te Bi Te Bi Te Te Bi Te Bi Te Te Bi Te Bi Te Te Bi Te Bi Te Te Bi Te Bi Te Te Bi Te Bi Te Te Bi Te Bi Te Te Bi Te Bi Te Te Bi Te Bi Te Te Bi Te Bi Te Te Bi Te Bi Te Te Bi Te Bi Te Te Bi Te Bi Te Te Bi Te Bi Te Te Bi Te Bi Te Te Bi Te Bi Te Te Bi Te Bi Te Te Bi Te Bi Te Te Bi Te Bi Te Te Bi Te Bi Te Te Bi Te Bi Te Te Bi Te Bi Te Mg Sb Ba Sb Mg Mg Sb Ba Sb Mg Mg Sb Ba Sb Mg Mg Sb Ba Sb Mg Mg Sb Ba Sb Mg Mg Sb Ba Sb Mg Mg Sb Ba Sb Mg Mg Sb Ba Sb Mg Mg Sb Ba Sb Mg Mg Sb Ba Sb Mg Mg Sb Ba Sb Mg Mg Sb Ba Sb Mg Mg Sb Ba Sb Mg Mg Sb Ba Sb Mg Mg Sb Ba Sb Mg Mg Sb Ba Sb Mg Mg Sb Ba Sb Mg Mg Sb Ba Sb Mg Mg Sb Ba Sb Mg Mg Sb Ba Sb Mg Mg Sb Ba Sb Mg", "substrate_atoms": 135, "positions_from_the_learned_potential_A": [[0.01, 0.0, 7.23], [2.2, 1.27, 8.94], [0.0, 2.54, 11.0], [0.0, 0.0, 13.04], [2.2, 1.27, 14.76], [0.0, 2.54, 17.77], [2.2, 3.8, 19.49], [2.2, 1.27, 21.53], [0.0, 2.54, 23.57], [2.2, 3.8, 25.29], [2.2, 1.27, 28.3], [-0.0, 2.54, 30.02], [13.12, 0.01, 32.11], [2.22, 1.25, 34.04], [-0.08, 2.62, 35.88], [-2.19, 3.81, 7.23], [0.01, 5.08, 8.94], [-2.19, 6.34, 11.0], [-2.2, 3.8, 13.04], [-0.0, 5.07, 14.76], [-2.2, 6.34, 17.77], [-0.0, 7.61, 19.49], [-0.0, 5.07, 21.53], [-2.2, 6.34, 23.57], [-0.0, 7.61, 25.29], [0.0, 5.07, 28.3], [-2.2, 6.34, 30.02], [-2.16, 3.8, 32.08], [-0.06, 5.05, 34.14], [-2.21, 6.34, 35.89], [-4.39, 7.61, 7.23], [-2.19, 8.88, 8.94], [-4.39, 10.15, 11.0], [-4.39, 7.61, 13.04], [-2.2, 8.88, 14.76], [-4.39, 10.15, 17.77], [-2.2, 11.41, 19.49], [-2.2, 8.88, 21.53], [-4.39, 10.15, 23.57], [-2.2, 11.41, 25.29], [-2.2, 8.88, 28.3], [-4.39, 10.15, 30.02], [8.76, 7.58, 32.08], [-2.17, 8.84, 34.14], [-4.37, 10.27, 35.86], [4.4, 0.0, 7.23], [6.6, 1.27, 8.94], [4.4, 2.54, 11.0], [4.39, 0.0, 13.04], [6.59, 1.27, 14.76], [4.39, 2.54, 17.77], [6.59, 3.8, 19.49], [6.59, 1.27, 21.53], [4.39, 2.54, 23.57], [6.59, 3.8, 25.29], [6.59, 1.27, 28.3], [4.39, 2.54, 30.02], [-2.28, 11.4, 32.08], [6.57, 1.29, 34.03], [4.39, 2.54, 35.74], [2.2, 3.81, 7.23], [4.4, 5.08, 8.94], [2.2, 6.34, 11.0], [2.2, 3.8, 13.04], [4.39, 5.07, 14.76], [2.2, 6.34, 17.77], [4.39, 7.61, 19.49], [4.39, 5.07, 21.53], [2.2, 6.34, 23.57], [4.39, 7.61, 25.29], [4.39, 5.07, 28.3], [2.2, 6.34, 30.02], [2.22, 3.87, 32.09], [4.36, 5.05, 34.03], [2.29, 6.25, 35.86], [0.01, 7.61, 7.23], [2.2, 8.88, 8.94], [0.0, 10.15, 11.0], [0.0, 7.61, 13.04], [2.2, 8.88, 14.76], [0.0, 10.15, 17.77], [2.2, 11.41, 19.49], [2.2, 8.88, 21.53], [0.0, 10.15, 23.57], [2.2, 11.41, 25.29], [2.2, 8.88, 28.3], [-0.0, 10.15, 30.02], [-0.02, 7.65, 32.09], [2.17, 8.84, 34.12], [-0.05, 10.04, 35.88], [8.79, 0.0, 7.23], [10.99, 1.27, 8.94], [8.79, 2.54, 11.0], [8.79, 0.0, 13.04], [10.98, 1.27, 14.76], [8.79, 2.54, 17.77], [10.98, 3.8, 19.49], [10.98, 1.27, 21.53], [8.79, 2.54, 23.57], [10.98, 3.8, 25.29], [10.98, 1.27, 28.3], [8.79, 2.54, 30.02], [2.21, 11.36, 32.1], [10.94, 1.29, 34.12], [8.65, 2.49, 35.86], [6.6, 3.81, 7.23], [8.79, 5.08, 8.94], [6.59, 6.34, 11.0], [6.59, 3.8, 13.04], [8.79, 5.07, 14.76], [6.59, 6.34, 17.77], [8.79, 7.61, 19.49], [8.79, 5.07, 21.53], [6.59, 6.34, 23.57], [8.79, 7.61, 25.29], [8.79, 5.07, 28.3], [6.59, 6.34, 30.02], [6.63, 3.75, 32.08], [8.78, 5.12, 34.14], [6.69, 6.36, 35.88], [4.4, 7.61, 7.23], [6.6, 8.88, 8.94], [4.4, 10.15, 11.0], [4.39, 7.61, 13.04], [6.59, 8.88, 14.76], [4.39, 10.15, 17.77], [6.59, 11.41, 19.49], [6.59, 8.88, 21.53], [4.39, 10.15, 23.57], [6.59, 11.41, 25.29], [6.59, 8.88, 28.3], [4.39, 10.15, 30.02], [4.42, 7.65, 32.11], [6.63, 8.89, 34.12], [4.39, 10.15, 35.79], [1.56, 10.69, 59.97], [4.38, 10.15, 59.52], [10.03, 1.46, 57.3], [1.56, 10.69, 55.2], [4.39, 10.15, 54.37], [1.56, 10.7, 52.33], [4.39, 10.15, 51.5], [10.03, 1.46, 49.39], [1.56, 10.69, 47.27], [4.39, 10.15, 46.44], [1.56, 10.7, 44.4], [4.39, 10.15, 43.57], [10.05, 1.48, 41.43], [1.58, 10.73, 39.39], [4.38, 10.16, 38.71], [-3.15, 9.06, 59.97], [-0.32, 8.52, 59.52], [-1.27, 11.24, 57.3], [-3.15, 9.06, 55.2], [-0.32, 8.52, 54.37], [-3.14, 9.06, 52.33], [-0.32, 8.52, 51.5], [-1.26, 11.24, 49.39], [-3.15, 9.06, 47.27], [-0.32, 8.52, 46.44], [-3.14, 9.06, 44.4], [-0.32, 8.52, 43.57], [-1.27, 11.25, 41.41], [-3.14, 9.02, 39.35], [-0.34, 8.57, 38.56], [0.62, 5.8, 59.97], [3.44, 5.26, 59.52], [2.5, 7.98, 57.3], [0.62, 5.8, 55.2], [3.44, 5.26, 54.37], [0.62, 5.8, 52.33], [3.44, 5.26, 51.5], [2.5, 7.98, 49.39], [0.62, 5.8, 47.27], [3.44, 5.26, 46.44], [0.62, 5.8, 44.4], [3.44, 5.26, 43.57], [2.48, 7.99, 41.43], [0.58, 5.83, 39.34], [3.38, 5.34, 38.6], [5.32, 7.43, 59.97], [8.15, 6.89, 59.52], [7.21, 9.61, 57.3], [5.33, 7.43, 55.2], [8.15, 6.89, 54.37], [5.33, 7.43, 52.33], [8.15, 6.89, 51.5], [7.21, 9.61, 49.39], [5.33, 7.43, 47.27], [8.15, 6.89, 46.44], [5.33, 7.43, 44.4], [8.15, 6.89, 43.57], [7.22, 9.58, 41.43], [5.29, 7.44, 39.38], [8.12, 6.86, 38.56], [9.09, 4.17, 59.97], [-1.27, 3.63, 59.52], [-2.21, 6.35, 57.3], [9.09, 4.17, 55.2], [-1.26, 3.63, 54.37], [9.09, 4.17, 52.33], [-1.26, 3.63, 51.5], [-2.2, 6.35, 49.39], [9.09, 4.17, 47.27], [-1.26, 3.63, 46.44], [9.09, 4.17, 44.4], [-1.26, 3.63, 43.57], [-2.2, 6.35, 41.44], [9.13, 4.2, 39.35], [-1.22, 3.62, 38.56], [-0.33, 0.91, 59.97], [2.5, 0.37, 59.52], [1.56, 3.09, 57.3], [-0.32, 0.91, 55.2], [2.5, 0.37, 54.37], [-0.32, 0.91, 52.33], [2.5, 0.37, 51.5], [1.56, 3.09, 49.39], [-0.32, 0.91, 47.27], [2.5, 0.37, 46.44], [-0.32, 0.91, 44.4], [2.5, 0.37, 43.57], [1.56, 3.1, 41.4], [-0.3, 0.89, 39.39], [2.46, 0.28, 38.6], [4.38, 2.54, 59.97], [7.21, 2.0, 59.52], [6.26, 4.72, 57.3], [4.38, 2.54, 55.2], [7.21, 2.0, 54.37], [4.39, 2.54, 52.33], [7.21, 2.0, 51.5], [6.27, 4.72, 49.39], [4.38, 2.54, 47.27], [7.21, 2.0, 46.44], [4.39, 2.54, 44.4], [7.21, 2.0, 43.57], [6.27, 4.71, 41.4], [4.38, 2.55, 39.32], [7.31, 2.02, 38.6]], "relaxed_positions_A": [[0.01, 0.0, 7.23], [2.2, 1.27, 8.94], [0.0, 2.54, 11.0], [0.0, 0.0, 13.04], [2.2, 1.27, 14.76], [0.0, 2.54, 17.77], [2.2, 3.8, 19.49], [2.2, 1.27, 21.53], [0.0, 2.54, 23.57], [2.2, 3.8, 25.29], [2.2, 1.27, 28.3], [0.0, 2.54, 30.02], [13.15, 0.01, 32.08], [2.24, 1.25, 34.04], [-0.07, 2.59, 35.88], [-2.19, 3.81, 7.23], [0.01, 5.08, 8.94], [-2.19, 6.34, 11.0], [-2.2, 3.8, 13.04], [0.0, 5.07, 14.76], [-2.2, 6.34, 17.77], [0.0, 7.61, 19.49], [0.0, 5.07, 21.53], [-2.2, 6.34, 23.57], [0.0, 7.61, 25.29], [0.0, 5.07, 28.3], [-2.2, 6.34, 30.02], [-2.16, 3.8, 32.06], [-0.04, 5.05, 34.14], [-2.2, 6.34, 35.89], [-4.39, 7.61, 7.23], [-2.19, 8.88, 8.94], [-4.39, 10.15, 11.0], [-4.39, 7.61, 13.04], [-2.2, 8.88, 14.76], [-4.39, 10.15, 17.77], [-2.2, 11.41, 19.49], [-2.2, 8.88, 21.53], [-4.39, 10.15, 23.57], [-2.2, 11.41, 25.29], [-2.2, 8.88, 28.3], [-4.39, 10.15, 30.02], [8.77, 7.58, 32.06], [-2.16, 8.86, 34.14], [-4.36, 10.22, 35.86], [4.4, 0.0, 7.23], [6.6, 1.27, 8.94], [4.4, 2.54, 11.0], [4.39, 0.0, 13.04], [6.59, 1.27, 14.76], [4.39, 2.54, 17.77], [6.59, 3.8, 19.49], [6.59, 1.27, 21.53], [4.39, 2.54, 23.57], [6.59, 3.8, 25.29], [6.59, 1.27, 28.3], [4.39, 2.54, 30.02], [-2.25, 11.4, 32.07], [6.58, 1.31, 34.04], [4.39, 2.54, 35.79], [2.2, 3.81, 7.23], [4.4, 5.08, 8.94], [2.2, 6.34, 11.0], [2.2, 3.8, 13.04], [4.39, 5.07, 14.76], [2.2, 6.34, 17.77], [4.39, 7.61, 19.49], [4.39, 5.07, 21.53], [2.2, 6.34, 23.57], [4.39, 7.61, 25.29], [4.39, 5.07, 28.3], [2.2, 6.34, 30.02], [2.22, 3.86, 32.07], [4.36, 5.05, 34.04], [2.25, 6.28, 35.86], [0.01, 7.61, 7.23], [2.2, 8.88, 8.94], [0.0, 10.15, 11.0], [0.0, 7.61, 13.04], [2.2, 8.88, 14.76], [0.0, 10.15, 17.77], [2.2, 11.41, 19.49], [2.2, 8.88, 21.53], [0.0, 10.15, 23.57], [2.2, 11.41, 25.29], [2.2, 8.88, 28.3], [0.0, 10.15, 30.02], [-0.02, 7.64, 32.06], [2.17, 8.84, 34.1], [-0.01, 10.07, 35.88], [8.79, 0.0, 7.23], [10.99, 1.27, 8.94], [8.79, 2.54, 11.0], [8.79, 0.0, 13.04], [10.98, 1.27, 14.76], [8.79, 2.54, 17.77], [10.98, 3.8, 19.49], [10.98, 1.27, 21.53], [8.79, 2.54, 23.57], [10.98, 3.8, 25.29], [10.98, 1.27, 28.3], [8.79, 2.54, 30.02], [2.2, 11.38, 32.09], [10.95, 1.3, 34.1], [8.7, 2.52, 35.86], [6.6, 3.81, 7.23], [8.79, 5.08, 8.94], [6.59, 6.34, 11.0], [6.59, 3.8, 13.04], [8.79, 5.07, 14.76], [6.59, 6.34, 17.77], [8.79, 7.61, 19.49], [8.79, 5.07, 21.53], [6.59, 6.34, 23.57], [8.79, 7.61, 25.29], [8.79, 5.07, 28.3], [6.59, 6.34, 30.02], [6.63, 3.76, 32.07], [8.78, 5.12, 34.14], [6.66, 6.37, 35.88], [4.4, 7.61, 7.23], [6.6, 8.88, 8.94], [4.4, 10.15, 11.0], [4.39, 7.61, 13.04], [6.59, 8.88, 14.76], [4.39, 10.15, 17.77], [6.59, 11.41, 19.49], [6.59, 8.88, 21.53], [4.39, 10.15, 23.57], [6.59, 11.41, 25.29], [6.59, 8.88, 28.3], [4.39, 10.15, 30.02], [4.41, 7.63, 32.08], [6.63, 8.88, 34.1], [4.39, 10.14, 35.76], [1.56, 10.69, 59.94], [4.38, 10.15, 59.5], [10.03, 1.46, 57.27], [1.56, 10.7, 55.18], [4.38, 10.15, 54.34], [1.56, 10.7, 52.31], [4.38, 10.15, 51.47], [10.03, 1.46, 49.36], [1.56, 10.7, 47.25], [4.38, 10.15, 46.42], [1.56, 10.7, 44.38], [4.38, 10.15, 43.55], [10.05, 1.47, 41.44], [1.58, 10.73, 39.31], [4.38, 10.15, 38.67], [-3.15, 9.06, 59.94], [-0.33, 8.52, 59.5], [-1.27, 11.24, 57.27], [-3.15, 9.07, 55.18], [-0.32, 8.52, 54.34], [-3.15, 9.07, 52.31], [-0.32, 8.52, 51.47], [-1.27, 11.24, 49.36], [-3.15, 9.07, 47.25], [-0.32, 8.52, 46.42], [-3.15, 9.07, 44.38], [-0.32, 8.52, 43.55], [-1.26, 11.23, 41.44], [-3.14, 9.03, 39.27], [-0.32, 8.56, 38.58], [0.61, 5.8, 59.94], [3.44, 5.26, 59.5], [2.5, 7.98, 57.27], [0.62, 5.81, 55.18], [3.44, 5.26, 54.34], [0.62, 5.81, 52.31], [3.44, 5.26, 51.47], [2.5, 7.98, 49.36], [0.62, 5.81, 47.25], [3.44, 5.26, 46.42], [0.62, 5.81, 44.38], [3.44, 5.26, 43.55], [2.48, 7.99, 41.44], [0.58, 5.82, 39.28], [3.4, 5.31, 38.64], [5.32, 7.43, 59.94], [8.15, 6.89, 59.5], [7.2, 9.61, 57.27], [5.32, 7.44, 55.18], [8.15, 6.89, 54.34], [5.33, 7.44, 52.31], [8.15, 6.89, 51.47], [7.21, 9.61, 49.36], [5.32, 7.44, 47.25], [8.15, 6.89, 46.42], [5.33, 7.44, 44.38], [8.15, 6.89, 43.55], [7.21, 9.59, 41.44], [5.29, 7.44, 39.31], [8.11, 6.87, 38.58], [9.09, 4.17, 59.94], [-1.27, 3.63, 59.5], [-2.21, 6.35, 57.27], [9.09, 4.17, 55.18], [-1.26, 3.63, 54.34], [9.09, 4.18, 52.31], [-1.26, 3.63, 51.47], [-2.21, 6.35, 49.36], [9.09, 4.17, 47.25], [-1.26, 3.63, 46.42], [9.09, 4.18, 44.38], [-1.26, 3.63, 43.55], [-2.21, 6.35, 41.44], [9.12, 4.2, 39.28], [-1.23, 3.61, 38.58], [-0.33, 0.91, 59.94], [2.5, 0.37, 59.5], [1.56, 3.09, 57.27], [-0.32, 0.91, 55.18], [2.5, 0.37, 54.34], [-0.32, 0.91, 52.31], [2.5, 0.37, 51.47], [1.56, 3.09, 49.36], [-0.32, 0.91, 47.25], [2.5, 0.37, 46.42], [-0.32, 0.91, 44.38], [2.5, 0.37, 43.55], [1.55, 3.09, 41.44], [-0.31, 0.88, 39.31], [2.49, 0.31, 38.64], [4.38, 2.54, 59.94], [7.2, 2.0, 59.5], [6.26, 4.72, 57.27], [4.38, 2.54, 55.18], [7.21, 2.0, 54.34], [4.38, 2.54, 52.31], [7.21, 2.0, 51.47], [6.27, 4.72, 49.36], [4.38, 2.54, 47.25], [7.21, 2.0, 46.42], [4.38, 2.54, 44.38], [7.21, 2.0, 43.55], [6.27, 4.72, 41.44], [4.38, 2.54, 39.31], [7.27, 2.02, 38.64]], "largest_force_eV_per_A": 0.016}, "notes_on_the_results": {"warnings": ["Spin–orbit coupling may close or invert Bi₂Te₃'s gap, so its edges may be out by a few tenths of an eV.", "The comparison with measurements had no search of the whole zone, and took every spin–orbit shift from r²SCAN, so it doesn't test how the edges of Bi₂Te₃ are found here."], "why_null": "Values of valence_offset_eV, conduction_offset_eV, interface_dipole_eV and alignment that aren't known to be sound are left out."}, "run_times": ["structure search with the learned potential PET-MAD and D3 (240 atoms): 175 s on 16 vCPUs (AMD EPYC).", "r²SCAN+rVV10 potentials and edges of a bulk crystal in our DFT code, 2 runs (5 atoms): 6 to 7 s each on 16 vCPUs (AMD EPYC).", "HSE06 band edges of a bulk crystal in our DFT code, 2 runs (5 atoms): 8 to 10 s each on 16 vCPUs (AMD EPYC).", "r²SCAN+rVV10 relaxation of a slab in our DFT code (240 atoms): 754 s on 60 vCPUs (AMD EPYC).", "r²SCAN+rVV10 single point of a slab in our DFT code (240 atoms): 277 s on 60 vCPUs (Intel Xeon).", "r²SCAN+rVV10 relaxation of a slab in our DFT code, 2 runs (105 to 135 atoms): 74 to 106 s each on 16 vCPUs (AMD EPYC).", "r²SCAN+rVV10 single point of a slab in our DFT code, 2 runs (105 to 135 atoms): 68 to 70 s each on 16 vCPUs (AMD EPYC).", "r²SCAN+rVV10 relaxation of a slab in our DFT code, with no result as it stopped with an error, 2 runs: 616 to 705 s each on 16 vCPUs (AMD EPYC).", "r²SCAN+rVV10 single point of a slab in our DFT code, with no result as it stopped with an error, 2 runs: 679 to 735 s each on 16 vCPUs (AMD EPYC).", "HSE06 band edges of Bi₂Te₃, at listed points and over the zone, in our DFT code (5 atoms): 14 s on 16 vCPUs (AMD EPYC).", "HSE06 band edges of Bi₂Te₃ over the zone, without and with spin–orbit coupling, each started from r²SCAN, in our DFT code (5 atoms): 174 s on 16 vCPUs (Intel Xeon).", "HSE06 band edges of BaMg₂Sb₂, at listed points and over the zone, in our DFT code (5 atoms): 13 s on 16 vCPUs (AMD EPYC)."]}